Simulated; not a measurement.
{"formula": "BaCaPd8B2", "space_group": "P6/mmm", "property": "orbital make-up of the electronic states", "method": {"name": "r²SCAN, with Löwdin's projections of the states", "program": "our DFT code", "known_error": "In our tests on 61 crystals, our DFT code and VASP agreed within 0.05 eV on a centre and 1 point on a share nine times in ten, but another choice of orbitals often changes a share by 10 to 60% of itself, and typically moves a centre by 0.1 eV, or by 0.3 for an early metal's d and 0.7 for a metal's p."}, "notes": ["Our DFT code projects the states on free atoms' orbitals, made orthogonal by Löwdin's method, and our own script averages over energy, so counts and shares are approximate.", "A shell's centre is the mean energy of the middle 80% of its filled states, over all its element's atoms, and its marks are the means around their 10% and 90% points. Its count includes its share of the bonds, so a formally empty shell has one too.", "Energies are from the Fermi level, and states are counted down to −12 eV, or −17 for Ba 5p and B 2p. A shell may have gaps between its marks, so its centre is a mean and needn't be a level. Weight in a distant band can pull a mark far out, and the centre too.", "Densities of states are of both spins, and are converged to about 5%, except beside narrow peaks and in dips. Those at the Fermi level are averaged over about 0.1 eV, so beside a steep edge they take in its tail.", "The rest of the states lies in shells that aren't named, such as most elements' outer s, or in no orbital, as between the atoms. Most metals' empty p shells aren't projected on, so their neighbours' counts and shares take in part of that weight.", "The empty d shells of Ba and Ca are projected on for the shares, and not for the counts.", "The d shells of Ba and Ca are wide enough to take in part of the neighbours' states, so their weight at the Fermi level can be too high.", "These states are calculated without spin–orbit coupling, which would split Ba 5p."], "values": {"filled_shells": {"Ba 5p": {"electrons_per_atom": 6.0, "centre_eV": -12.89, "lower_mark_eV": -13.0, "upper_mark_eV": -11.9}, "Pd 4d": {"electrons_per_atom": 9.3, "centre_eV": -2.88, "lower_mark_eV": -5.0, "upper_mark_eV": -1.1}, "B 2p": {"electrons_per_atom": 2.4, "centre_eV": -4.5, "lower_mark_eV": -6.1, "upper_mark_eV": -0.8}}, "states_at_the_fermi_level_per_eV_per_atom": 0.31, "mean_states_per_eV_per_atom_in_ranges_from_the_fermi_level": {"−1.5 to 0 eV": 0.89, "−0.3 to 0 eV": 0.37, "0 to 0.3 eV": 0.22, "0 to 1.5 eV": 0.3}, "shares_at_the_fermi_level_percent": {"Pd 4d": 44, "B 2p": 18, "Ba 5d": 9, "Ca 3d": 2, "the rest": 27}, "states_at_the_fermi_level_per_eV_per_atom_of_its_element": {"Ba 5d": 0.34, "Ca 3d": 0.07, "Pd 4d": 0.2, "B 2p": 0.33}}, "structure": {"cell": {"a": 5.535, "c": 7.528}, "sites": [["Ba", "1a", 0, 0, 0], ["Ca", "1b", 0, 0, 0.5], ["Pd", "2c", "1/3", "2/3", 0], ["Pd", "6i", 0.5, 0, 0.3084], ["B", "2d", "1/3", "2/3", 0.5]], "relaxed_in": "r²SCAN", "starting_structure": "a guess, made by putting other elements into another crystal's structure, and relaxing or resizing it with learned potentials"}, "ground_state": {"method": "r²SCAN", "program": "our DFT code", "energy_above_hull_meV_per_atom": 0, "magnetic_order": "none"}, "notes_on_the_results": {"notes": ["Within 1.5 eV of the Fermi level the density of states, per eV and atom and averaged over about 0.1 eV, is highest (1.44) at −1.30 eV. Within 1.5 eV of the Fermi level it is lowest (0.18) at +0.25 eV."]}, "run_times": {"this_property": ["Our DFT code, r²SCAN single point with density of states, 2 runs (12 atoms, 320 k-points, 1,764-point k-mesh for the density of states): 16 to 18 s each on 16 vCPUs (AMD EPYC).", "Of these, the runs added for the analysis of the shells (methods run: r²SCAN) used 4.3 vCPU-minutes.", "Of these, the runs added for the analysis of the Fermi level (methods run: r²SCAN) used 4.8 vCPU-minutes.", "A calculation may also rest on runs that weren't added for it."]}}